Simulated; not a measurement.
{"series": "Selective deposition: each precursor on a layer of SiMe₃(NMe₂) [(dimethylamino)trimethylsilane] on bare Mo(110)", "what_changes": "the precursor", "about": "These values are gathered from the members' own records, and the series may have further members that aren't given here. A pair of members is compared in the methods that have both. The methods disagree on it if two put it in opposite orders, each by more than any stated margin, and it's otherwise too close to tell if one is within that margin. Signs are counted likewise. A percentage is null where the mean size is within the margin. Agreement between methods doesn't show that they're right.", "quantities": [{"quantity": "the whole precursor's adsorption energy on the full layer, in eV", "methods_and_checks": ["Plane-wave PAW DFT on slabs in the DFT code. Learned potentials proposed the structures, r²SCAN+rVV10 converged them, and any other method is a single point on those. Energies have no zero-point terms. Each member has the fastest of its searched reactions, by transition-state theory at 250 °C and 10 Pa, so the sort can change along the series. A product can fall back until its by-product leaves, or until a further step uses it up, which is assumed to take a second. An H atom that splits off an arriving molecule on a metal is assumed not to return. The layer is one packing in a small periodic cell, on an ideal slab, and a missing molecule repeats in every cell. A real layer has a range of gaps, and boundaries and dirt, and can spread aside to make room. A co-reactant can also change it, as by hydrolysing a silane's remaining ligands. So these numbers don't say whether a real film grows. No barrier in a layer has been checked against a measurement. Forty cases on layers were searched again, from another seed and with twice the effort. In r²SCAN+rVV10, 76 bound states moved by 0.06 eV on average (5% of the binding), and three were lower by 0.2 to 0.9 eV. 126 reactions' tops moved by 0.15 eV (13% of their mean distance from the gas's level): 12 were lower by 0.2 to 1.3 eV, and 14 higher by 0.2 to 1.0. So the fastest rate at 250 °C moved over a hundredfold on 17 of 75 faces. Both searches share their potentials and their rules for sites, and can miss the same path. These are calculated steps on ideal slabs, and no forecast of whether or where a film grows, even where the methods agree. A rule that we built on such steps called 22 of 50 published cases of selective deposition rightly (44%), where always saying “no selectivity” gets 25."], "members": [{"member": "Al(iBu)₃ [triisobutylaluminium]", "r²SCAN+rVV10": -0.9, "rev-vdW-DF2": -0.82, "optB88-vdW": -1.18}, {"member": "AlCl₃ [aluminium trichloride]", "r²SCAN+rVV10": -2.28, "rev-vdW-DF2": -1.99, "optB88-vdW": -2.01}, {"member": "GaCl₃ [gallium trichloride]", "r²SCAN+rVV10": -2.13, "rev-vdW-DF2": -1.86, "optB88-vdW": -2.07}, {"member": "GaMe₃ [trimethylgallium]", "note": "It binds more strongly beyond a barrier to its entry.", "r²SCAN+rVV10": -0.45, "rev-vdW-DF2": -0.35, "optB88-vdW": -0.52}, {"member": "Hf(NMe₂)₄ [tetrakis(dimethylamido)hafnium]", "r²SCAN+rVV10": -0.64, "rev-vdW-DF2": -0.49, "optB88-vdW": -0.78}, {"member": "HfCl₄ [hafnium tetrachloride]", "note": "It binds more strongly beyond a barrier to its entry.", "r²SCAN+rVV10": -0.46, "rev-vdW-DF2": -0.37, "optB88-vdW": -0.56}, {"member": "InCp [(cyclopentadienyl)indium]", "note": "It binds more strongly beyond a barrier to its entry.", "r²SCAN+rVV10": -0.42, "rev-vdW-DF2": -0.36, "optB88-vdW": -0.51}, {"member": "InMe₃ [trimethylindium]", "r²SCAN+rVV10": -0.51, "rev-vdW-DF2": -0.36, "optB88-vdW": -0.54}, {"member": "Mo(CO)₆ [hexacarbonylmolybdenum]", "note": "It binds more strongly beyond a barrier to its entry.", "r²SCAN+rVV10": -0.33, "rev-vdW-DF2": -0.26, "optB88-vdW": -0.43}, {"member": "Mo(C₆H₆)₂ [bis(benzene)molybdenum]", "r²SCAN+rVV10": -0.65, "rev-vdW-DF2": -0.56, "optB88-vdW": -0.77}, {"member": "Mo(MeCp)(CO)₂(NO) [dicarbonyl(methylcyclopentadienyl)(nitrosyl)molybdenum]", "note": "It binds more strongly beyond a barrier to its entry.", "r²SCAN+rVV10": -0.53, "rev-vdW-DF2": -0.43, "optB88-vdW": -0.66}, {"member": "Mo(NMe₂)₄ [tetrakis(dimethylamido)molybdenum]", "r²SCAN+rVV10": -0.62, "rev-vdW-DF2": -0.54, "optB88-vdW": -0.81}, {"member": "Mo(PhEt)₂ [bis(ethylbenzene)molybdenum]", "r²SCAN+rVV10": -0.75, "rev-vdW-DF2": -0.64, "optB88-vdW": -0.94}, {"member": "MoF₆ [molybdenum hexafluoride]", "r²SCAN+rVV10": -2.8, "rev-vdW-DF2": -2.0, "optB88-vdW": -2.3}, {"member": "MoOCl₄ [tetrachlorooxomolybdenum]", "r²SCAN+rVV10": -3.45, "rev-vdW-DF2": -2.92, "optB88-vdW": -3.08}, {"member": "MoOF₄ [tetrafluorooxomolybdenum]", "r²SCAN+rVV10": -3.78, "rev-vdW-DF2": -2.96, "optB88-vdW": -3.16}, {"member": "MoO₂(acac)₂ [bis(acetylacetonato)dioxomolybdenum]", "r²SCAN+rVV10": -3.69, "rev-vdW-DF2": -2.88, "optB88-vdW": -3.23}, {"member": "MoO₂Br₂ [dibromodioxomolybdenum]", "r²SCAN+rVV10": -4.95, "rev-vdW-DF2": -4.4, "optB88-vdW": -4.51}, {"member": "MoO₂Cl₂ [dichlorodioxomolybdenum]", "r²SCAN+rVV10": -1.96, "rev-vdW-DF2": -1.51, "optB88-vdW": -1.73}, {"member": "Ru(EtCp)₂ [bis(ethylcyclopentadienyl)ruthenium]", "r²SCAN+rVV10": -0.78, "rev-vdW-DF2": -0.67, "optB88-vdW": -0.95}, {"member": "Ru(tmm)(CO)₃ [tricarbonyl(trimethylenemethane)ruthenium]", "note": "It binds more strongly beyond a barrier to its entry.", "r²SCAN+rVV10": -0.34, "rev-vdW-DF2": -0.23, "optB88-vdW": -0.41}, {"member": "Si(NCO)₄ [tetrakis(isocyanato)silane]", "note": "It binds more strongly beyond a barrier to its entry.", "r²SCAN+rVV10": -0.62, "rev-vdW-DF2": -0.5, "optB88-vdW": -0.75}, {"member": "SiH₂(NEt₂)₂ [bis(diethylamino)silane]", "r²SCAN+rVV10": -0.59, "rev-vdW-DF2": -0.52, "optB88-vdW": -0.78}, {"member": "SiH₃(NiPr₂) [(diisopropylamino)silane]", "r²SCAN+rVV10": -0.41, "rev-vdW-DF2": -0.35, "optB88-vdW": -0.56}, {"member": "Ta(NtBu)(NMe₂)₃ [(tert-butylimido)tris(dimethylamido)tantalum]", "r²SCAN+rVV10": -0.67, "rev-vdW-DF2": -0.52, "optB88-vdW": -0.93}, {"member": "TaCl₅ [tantalum pentachloride]", "r²SCAN+rVV10": -1.14, "rev-vdW-DF2": -0.8, "optB88-vdW": -1.0}, {"member": "ZnEt₂ [diethylzinc]", "r²SCAN+rVV10": -1.3, "rev-vdW-DF2": -0.92, "optB88-vdW": -1.01}]}, {"quantity": "the energy of the fastest reaction's top on the full layer, from the reactants, in eV"}, {"quantity": "the whole precursor's adsorption energy on the layer with one molecule missing, in eV", "methods_and_checks": ["Plane-wave PAW DFT on slabs in the DFT code. Learned potentials proposed the structures, r²SCAN+rVV10 converged them, and any other method is a single point on those. Energies have no zero-point terms. Each member has the fastest of its searched reactions, by transition-state theory at 250 °C and 10 Pa, so the sort can change along the series. A product can fall back until its by-product leaves, or until a further step uses it up, which is assumed to take a second. An H atom that splits off an arriving molecule on a metal is assumed not to return. The layer is one packing in a small periodic cell, on an ideal slab, and a missing molecule repeats in every cell. A real layer has a range of gaps, and boundaries and dirt, and can spread aside to make room. A co-reactant can also change it, as by hydrolysing a silane's remaining ligands. So these numbers don't say whether a real film grows. No barrier in a layer has been checked against a measurement. Forty cases on layers were searched again, from another seed and with twice the effort. In r²SCAN+rVV10, 76 bound states moved by 0.06 eV on average (5% of the binding), and three were lower by 0.2 to 0.9 eV. 126 reactions' tops moved by 0.15 eV (13% of their mean distance from the gas's level): 12 were lower by 0.2 to 1.3 eV, and 14 higher by 0.2 to 1.0. So the fastest rate at 250 °C moved over a hundredfold on 17 of 75 faces. Both searches share their potentials and their rules for sites, and can miss the same path. These are calculated steps on ideal slabs, and no forecast of whether or where a film grows, even where the methods agree. A rule that we built on such steps called 22 of 50 published cases of selective deposition rightly (44%), where always saying “no selectivity” gets 25."], "members": [{"member": "Al(iBu)₃ [triisobutylaluminium]", "r²SCAN+rVV10": -2.25, "rev-vdW-DF2": -1.9, "optB88-vdW": -2.12}, {"member": "AlCl₃ [aluminium trichloride]", "r²SCAN+rVV10": -3.14, "rev-vdW-DF2": -2.89, "optB88-vdW": -2.92}, {"member": "AlEt₃ [triethylaluminium]", "r²SCAN+rVV10": -2.55, "rev-vdW-DF2": -2.25, "optB88-vdW": -2.31}, {"member": "GaCl₃ [gallium trichloride]", "note": "No sound bound state of the whole precursor was found, but a pose reacted as DFT relaxed it."}, {"member": "GaMe₃ [trimethylgallium]", "r²SCAN+rVV10": -1.96, "rev-vdW-DF2": -1.66, "optB88-vdW": -1.68}, {"member": "Hf(NMe₂)₄ [tetrakis(dimethylamido)hafnium]", "r²SCAN+rVV10": -2.48, "rev-vdW-DF2": -2.02, "optB88-vdW": -2.18}, {"member": "HfCl₄ [hafnium tetrachloride]", "r²SCAN+rVV10": -3.43, "rev-vdW-DF2": -3.08, "optB88-vdW": -3.12}, {"member": "InCp [(cyclopentadienyl)indium]", "r²SCAN+rVV10": -2.44, "rev-vdW-DF2": -2.08, "optB88-vdW": -2.02}, {"member": "InMe₃ [trimethylindium]", "r²SCAN+rVV10": -0.73, "rev-vdW-DF2": -0.58, "optB88-vdW": -0.71}, {"member": "Mo(CO)₆ [hexacarbonylmolybdenum]", "r²SCAN+rVV10": -5.73, "rev-vdW-DF2": -5.24, "optB88-vdW": -5.03}, {"member": "Mo(C₆H₆)₂ [bis(benzene)molybdenum]", "r²SCAN+rVV10": -3.09, "rev-vdW-DF2": -2.76, "optB88-vdW": -2.75}, {"member": "Mo(MeCp)(CO)₂(NO) [dicarbonyl(methylcyclopentadienyl)(nitrosyl)molybdenum]", "r²SCAN+rVV10": -6.87, "rev-vdW-DF2": -6.23, "optB88-vdW": -6.19}, {"member": "Mo(NMe₂)₄ [tetrakis(dimethylamido)molybdenum]", "r²SCAN+rVV10": -3.1, "rev-vdW-DF2": -2.7, "optB88-vdW": -2.81}, {"member": "Mo(NtBu)₂(NMe₂)₂ [bis(tert-butylimido)bis(dimethylamido)molybdenum]", "r²SCAN+rVV10": -3.26, "rev-vdW-DF2": -2.8, "optB88-vdW": -3.02}, {"member": "Mo(PhEt)₂ [bis(ethylbenzene)molybdenum]", "r²SCAN+rVV10": -3.22, "rev-vdW-DF2": -2.81, "optB88-vdW": -2.87}, {"member": "MoF₆ [molybdenum hexafluoride]", "r²SCAN+rVV10": -4.02, "rev-vdW-DF2": -3.16, "optB88-vdW": -3.49}, {"member": "MoOCl₄ [tetrachlorooxomolybdenum]", "r²SCAN+rVV10": -7.22, "rev-vdW-DF2": -6.56, "optB88-vdW": -6.55}, {"member": "MoOF₄ [tetrafluorooxomolybdenum]", "r²SCAN+rVV10": -4.46, "rev-vdW-DF2": -3.82, "optB88-vdW": -3.95}, {"member": "MoO₂(acac)₂ [bis(acetylacetonato)dioxomolybdenum]", "r²SCAN+rVV10": -5.73, "rev-vdW-DF2": -5.1, "optB88-vdW": -5.21}, {"member": "MoO₂Br₂ [dibromodioxomolybdenum]", "r²SCAN+rVV10": -5.87, "rev-vdW-DF2": -5.32, "optB88-vdW": -5.35}, {"member": "MoO₂Cl₂ [dichlorodioxomolybdenum]", "r²SCAN+rVV10": -5.57, "rev-vdW-DF2": -5.04, "optB88-vdW": -5.07}, {"member": "Ru(EtCp)₂ [bis(ethylcyclopentadienyl)ruthenium]", "r²SCAN+rVV10": -2.68, "rev-vdW-DF2": -2.48, "optB88-vdW": -2.69}, {"member": "Ru(tmm)(CO)₃ [tricarbonyl(trimethylenemethane)ruthenium]", "r²SCAN+rVV10": -5.61, "rev-vdW-DF2": -5.05, "optB88-vdW": -4.88}, {"member": "Si(NCO)₄ [tetrakis(isocyanato)silane]", "r²SCAN+rVV10": -5.28, "rev-vdW-DF2": -4.77, "optB88-vdW": -4.64}, {"member": "SiH₂(NEt₂)₂ [bis(diethylamino)silane]", "r²SCAN+rVV10": -3.42, "rev-vdW-DF2": -3.04, "optB88-vdW": -3.12}, {"member": "SiH₃(NiPr₂) [(diisopropylamino)silane]", "r²SCAN+rVV10": -3.44, "rev-vdW-DF2": -3.11, "optB88-vdW": -3.09}, {"member": "Ta(NtBu)(NMe₂)₃ [(tert-butylimido)tris(dimethylamido)tantalum]", "r²SCAN+rVV10": -2.63, "rev-vdW-DF2": -2.24, "optB88-vdW": -2.48}, {"member": "TaCl₅ [tantalum pentachloride]", "r²SCAN+rVV10": -4.93, "rev-vdW-DF2": -4.48, "optB88-vdW": -4.46}, {"member": "ZnEt₂ [diethylzinc]", "r²SCAN+rVV10": -2.04, "rev-vdW-DF2": -1.72, "optB88-vdW": -1.8}]}, {"quantity": "the energy of the fastest reaction's top on the layer with one molecule missing, from the reactants, in eV"}]}